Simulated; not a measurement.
{"formula": "LaBiRu2O7", "space_group": "Imma", "property": "magnetic ground state among collinear orders", "method": {"name": "r²SCAN", "program": "dft", "known_error": "On oxides and halides that come out as metals without a U in our tests, it told rightly whether a magnet has a net moment or is an antiferromagnet in 25 of 44, and gave moments to 32 of 38 that have no magnetic order. Its competing phases and elements may have used one too. Put on one zero, their energies agreed within 0.13 meV per atom in nine of ten, but about one magnetic run in fifty ended in another state."}, "notes": ["The moments are spins alone, and a site's is that within a sphere whose radius is about 0.4 of its atom's shortest bond. That holds only a third to three quarters of a 4d or 5d ion's spin.", "A label such as Ru1 counts that element's sites, in the structure's order.", "The values with spin–orbit coupling rest on a further run, with no atom moved and the spins started along c. All the others leave it out.", "Without a U, r²SCAN can turn an insulating oxide or halide with moments into a metal.", "The magnetic orders were compared without spin–orbit coupling, which is strong on Ru, and can change which is lowest.", "r²SCAN can give a metal moments that are too large, or that the real one lacks, and can choose the wrong order."], "caution": "Some of these results are doubtful; see the notes after them.", "values": {"magnetic_order": "ferrimagnetic", "kind_of_order_is_decided_in_this_method": false, "net_moment_μB_per_formula_unit": 0.04, "magnetisation_T": 0.003, "site_moments_μB": {"Ru1": -1.04, "Ru2": 1.11, "O2": -0.13, "O3": 0.11}, "spin_polarisation_at_fermi_level_percent": -1, "with_spin_orbit": {"sizes_of_spin_moments_μB": {"Ru": 1.06}, "net_spin_moment_μB_per_formula_unit": 0.07}, "without_it_on_the_same_k_points": {"sizes_of_spin_moments_μB": {"Ru": 1.08}, "net_spin_moment_μB_per_formula_unit": 0.03}, "list_of_orders": [{"order": "the ground state's order (spins opposed in none of the Ru2–Ru2 pairs at 3.66 Å, all of the Ru1–Ru2 pairs at 3.68 Å, none of the Ru1–Ru1 pairs at 3.72 Å and none at 6.36 Å)", "energy_meV_per_magnetic_atom": -71}, {"order": "spins opposed in all of the Ru2–Ru2 pairs at 3.66 Å, half of the Ru1–Ru2 pairs at 3.68 Å, all of the Ru1–Ru1 pairs at 3.72 Å and all at 6.36 Å", "energy_meV_per_magnetic_atom": -71}, {"order": "spins opposed in half of the Ru2–Ru2 pairs at 3.66 Å, 3/4 of the Ru1–Ru2 pairs at 3.68 Å, half of the Ru1–Ru1 pairs at 3.72 Å and half at 6.36 Å", "energy_meV_per_magnetic_atom": -60}, {"order": "parallel spins", "energy_meV_per_magnetic_atom": 0}]}, "structure": {"cell": {"a": 7.311, "b": 7.422, "c": 10.391}, "sites": [["La", "4a", 0, 0, 0], ["Bi", "4c", 0.25, 0.25, 0.25], ["Ru", "4b", 0, 0, 0.5], ["Ru", "4d", 0.25, 0.25, 0.75], ["O", "4e", 0, 0.25, 0.127], ["O", "4e", 0, 0.25, 0.4245], ["O", "4e", 0, 0.25, 0.832], ["O", "16j", 0.1985, 0.0457, 0.6278]], "relaxed_in": "r²SCAN", "starting_structure": "a guess, made by putting other elements into another crystal's structure, and relaxing or resizing it with learned potentials"}, "ground_state": {"method": "r²SCAN", "program": "dft", "energy_above_hull_meV_per_atom": 15}, "notes_on_the_results": {"notes": ["Another order lies about as low in the rougher runs, and the net moment is small, so the kind of order isn't decided.", "By their coarse meshes of k-points, the list's energies can be several meV off.", "The polarisation is averaged over about 0.1 eV, and is negative since it favours the minority spin.", "Spins are parallel out to 3.66 Å, and opposed in all of the Ru1–Ru2 pairs at 3.68 Å and in none of the Ru1–Ru1 pairs at 3.71 Å.", "This is the lowest state found from 12 collinear starts. The list's distances and energies, per Ru, are from rougher runs with fewer k-points, on the structure relaxed from parallel spins. With the two compared states relaxed and with the full k-points, this state lies 78 meV per Ru below parallel spins. The list leaves out further states, from −60 up."]}}